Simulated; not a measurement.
{"formula": "LaH2I", "space_group": "P-3m1", "property": "band gap", "method": {"name": "HSE06, without phonons or spin–orbit coupling, but for the values that name the coupling", "program": "dft", "known_error": "In our tests on 150 semiconductors to which it gave 1 to 4 eV, HSE06 missed the measured gap by 0.3 eV on average, and was up to about 1 eV too narrow in ionic ones."}, "notes": ["The change that spin–orbit coupling makes to the gap is from HSE06 made self-consistent with it."], "structure": {"cell": {"a": 4.103, "c": 11.394}, "sites": [["La", "2d", "1/3", "2/3", 0.1507], ["H", "2c", 0, 0, 0.1339], ["H", "2d", "1/3", "2/3", 0.9375], ["I", "2d", "1/3", "2/3", 0.6529]], "relaxed_in": "r²SCAN+rVV10", "starting_structure": "a guess, made by putting other elements into another crystal's structure, and relaxing or resizing it with learned potentials"}, "values": {"band_gap_eV": 2.9, "gap_type": "indirect", "valence_top_at": "Γ", "conduction_bottom_at": "K", "least_direct_gap_eV": 3.43, "least_direct_gap_at": "Γ", "band_gap_with_spin_orbit_eV": 2.89, "least_direct_gap_with_spin_orbit_eV": 3.39}, "ground_state": {"method": "r²SCAN+rVV10", "program": "dft", "energy_above_hull_meV_per_atom": 0, "band_gap_eV": 2.47, "band_gap_with_spin_orbit_eV": 2.46, "magnetic_order": "none"}, "notes_on_the_results": {"notes": ["The remaining notes are on the crystal's structure and ground state.", "An estimate puts this formula's other structure higher. It rests on a stored DFT result in the DFT code's r²SCAN+D4, shifted by a fit to the scale of the DFT code's r²SCAN+rVV10. Only the shift depends on a structure that a learned potential relaxed."]}, "run_times": {"this_property": ["HSE06 single point with band energies (8 atoms, 72 k-points, bands at 2 k-points): 25 s on 16 vCPUs (Intel Xeon).", "HSE06 single point (8 atoms, 36 k-points): 12 s on 16 vCPUs (Intel Xeon).", "HSE06+SOC single point (8 atoms, 36 k-points): 33 s on 16 vCPUs (Intel Xeon).", "Together these used 19 vCPU-minutes."]}}